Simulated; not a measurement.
{"formula": "CsTl2AtF2", "space_group": "P2_1/m", "property": "Bader charges", "method": {"name": "r²SCAN+rVV10, with Bader's analysis of the density", "program": "our DFT code", "known_error": "In our tests on over 100 crystals, our DFT code's and VASP's mean charges of an element differed by 0.01 e in the median, and by about 0.3 e at most, in perchlorates, where our DFT code's match a calculation with all the electrons."}, "notes": ["Sites are numbered by element in the order of the structure's list, and are given only where an element's atoms differ by 0.05 e or more.", "A Bader charge is not an oxidation state: in a salt it's usually smaller, and in an alloy it also counts how the atoms share the space.", "Our own script averages the atoms' charges, and gives any maximum of the density on a bond between two like atoms of a non-metal or metalloid to those atoms.", "The values leave out spin–orbit coupling.", "The remaining notes are on the crystal's structure and ground state.", "Nearly all the compounds of At from which the hull is built are copies of like elements' compounds, so a missing competing phase is likelier than usual.", "Spin–orbit coupling, left out unless a result names it, is strong in At. In our r²SCAN tests it raised four astatides' formation energies by 0.2 eV per At atom, lowered KAtF₄'s by as much, and narrowed the astatides' gaps by up to 0.9 eV.", "Without spin–orbit coupling, the gap in r²SCAN+rVV10 of a halide of Tl or Pb is typically about 10% too narrow.", "With spin–orbit coupling a gap in r²SCAN+rVV10 is usually too narrow, so it needn't be nearer the real one than the gap without."], "caution": "The crystal's structure or ground state is in some doubt; see the notes after the results.", "values": {"mean_charges_e": {"Cs": 0.85, "Tl": 0.7, "At": -0.61, "F": -0.82}, "charges_of_unlike_sites_e": {"Tl1": 0.72, "Tl2": 0.67}, "mean_basin_volumes_Å3": {"Cs": 34.9, "Tl": 31.6, "At": 54.5, "F": 15.6}}, "structure": {"cell": {"a": 7.197, "b": 6.739, "c": 7.619, "beta": 96.31}, "sites": [["Cs", "2e", 0.157, 0.25, 0.4629], ["Tl", "2e", 0.107, 0.25, 0.9716], ["Tl", "2e", 0.6126, 0.25, 0.2082], ["At", "2e", 0.6544, 0.25, 0.7548], ["F", "4f", 0.1281, 0.5192, 0.7561]], "relaxed_in": "r²SCAN+rVV10", "starting_structure": "a guess, made by putting other elements into another crystal's structure, with its cell estimated from like compounds, by learned potentials and a fit to DFT's volumes"}, "ground_state": {"method": "r²SCAN+rVV10", "program": "our DFT code", "energy_above_hull_meV_per_atom": 4, "magnetic_order": "none"}, "notes_on_the_results": {"notes": ["The remaining notes are on the crystal's structure and ground state.", "The crystal's relaxation moved far from the starting structure."]}, "run_times": {"this_property": ["Our DFT code, r²SCAN+rVV10 single point with Bader charges (12 atoms, 120 k-points): 21 s on 16 vCPUs (Intel Xeon)."]}}